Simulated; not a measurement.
{"formula": "SrNb5O8", "space_group": "P4/m", "property": "plasma frequency and Fermi velocity", "method": {"name": "r²SCAN", "program": "The DFT code and BoltzTraP2 26.3.1", "known_error": "In our tests on 28 metals, its plasma frequencies missed the measured ones by 13% in the median and were mostly too high, most of all in the magnets Fe and FeSn, at 1.7 and 2.6 times the measured."}, "notes": ["BoltzTraP2 interpolated the bands from 156 irreducible k-points. The sums over the Fermi surface are at 300 K, without spin–orbit coupling. The plasma frequency is Drude's, unscreened. All electrons are taken to have one mean free path λ, which isn't calculated. Correlations that make electrons heavier are left out."], "values": {"plasma_frequency_eV": 2.37, "rms_fermi_velocity_1e5_m_per_s": 4.66, "resistivity_times_mean_free_path_1e-16_ohm_m2": 42.1, "lowest_plasma_frequency_eV": 2.17, "highest_plasma_frequency_eV": 2.73, "resistivity_times_mean_free_path_along_best_axis_1e-16_ohm_m2": 36.9, "resistivity_times_mean_free_path_along_worst_axis_1e-16_ohm_m2": 45.2}, "structure": {"cell": {"a": 6.564, "c": 4.105}, "sites": [["Sr", "1a", 0, 0, 0], ["Nb", "1c", 0.5, 0.5, 0], ["Nb", "4k", 0.2099, 0.3993, 0.5], ["O", "4j", 0.2015, 0.3828, 0], ["O", "4k", 0.0978, 0.7041, 0.5]], "relaxed_in": "r²SCAN", "starting_structure": "a guess, made by putting other elements into another crystal's structure, and relaxing or resizing it with learned potentials"}, "ground_state": {"method": "r²SCAN", "program": "dft", "energy_above_hull_meV_per_atom": 3, "magnetic_order": "none"}, "notes_on_the_results": {"notes": ["The plasma frequency is 2.17 eV in the ab plane and 2.73 along c, with a root mean square of 2.37. On their own k-mesh, these sums have 0.13 states per eV and atom at the Fermi level.", "The resistivity times λ is 45.2 × 10⁻¹⁶ Ω m² in the ab plane and 36.9 along c, with a harmonic mean of 42.1."]}, "run_times": {"this_property": ["r²SCAN single point with band energies, 3 runs (14 atoms, 250 k-points): from 7 s (bands at 63 k-points) to 16 s (bands at 156 k-points) on 16 vCPUs, summing to 35 s.", "BoltzTraP2, band interpolation and Boltzmann transport, 2 runs (14 atoms, 4 bands): 3 s (63 irreducible k-points) and 3 s (156 irreducible k-points) on 4 vCPUs (AMD EPYC).", "Together these used 9.7 vCPU-minutes."]}}